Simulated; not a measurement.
{"material": "F-43m BeS(110) on Pnma Mg₂SiO₄(010)", "family": "junctions of semiconductors and insulators", "design": {"substrate": "Mg2SiO4", "film": "BeS", "fit": 1}, "method": "One abrupt interface between two stoichiometric slabs in vacuum, at 0 K, with the film strained to the substrate. Indices are on the axes of each space group's standard setting. Each crystal was relaxed beforehand in r²SCAN+rVV10 in VASP. The learned potential PET-MAD ranked its faces and endings, and with D3 chose the arrangement, and but for magnetic metals and some other magnets set the film's thinning and inner displacements and each slab's far face, which DFT holds as they are. r²SCAN+rVV10 in our DFT code (PAW, 480 eV, dipole correction) relaxed up to 6 Å on each side of the interface, and the same atoms of each slab alone, for up to three pairs of endings. The values are those of the pair with the highest work of separation less the cost of its two cuts, which is the potential's less what the bare slabs gain in DFT. Band edges are those of the unstrained bulk crystals in HSE06, plus any spin–orbit shift from r²SCAN in VASP, lined up by the atoms' potentials in each slab's middle, and followed to the interface along any field there.", "check_against_measurements": {"summary": "The valence offsets were compared with published measurements on 103 pairs, whatever face was measured, and the conduction offsets on 40, many of them derived from measured gaps. They were 0.91 and 0.93 eV off (root mean square). Half of the valence offsets were within 0.38 eV, but 19 missed by over 1 eV, and the worst by 3.9 eV. Sorted afterwards, those with a face that is said to be made neutral by a partly filled plane, or with a warning of a field, did no better than predicting no change, and those with a gap of over 6 eV were about 1.2 eV off. The work and the dipole are unchecked. About a fifth of the library was added after this comparison: most of its magnets, ordered alloys and semimetals, every crystal of over 24 atoms, and those with Pr, Nd or a noble gas.", "properties": {"valence offset": {"bar": "missed, with a mean error in a change of 0.92 eV, against a bar of 0.35 and 1.76 for predicting no change", "least_change_taken_as_resolved": "0.95 eV"}, "conduction offset": {"bar": "missed, with a mean error in a change of 0.70 eV, against a bar of 0.35 and 1.42 for predicting no change", "least_change_taken_as_resolved": "0.95 eV"}}}, "known_limit": "Our DFT code often warns that a k-mesh, which is shifted off Γ, lacks the crystal's symmetry. For 107 bulk crystals with that warning, the HSE06 gaps were within 0.1 eV of VASP's. Its effect on the slabs is untested.", "warnings": ["Only those faces of Mg₂SiO₄ that have small cells were tried, so it may have one of lower energy.", "Nothing tests how far the two crystals would react in time, or whether this interface could be grown. Other faces, endings or oxygen contents can give very different values."], "caution": "Some of these results are doubtful; see the notes after them.", "substrate": {"formula": "Mg2SiO4", "space_group": "Pnma", "lattice_lengths_A": [10.116, 5.941, 4.739], "face": "(010)", "cells_in_the_ending": 1, "outer_planes_before_relaxing": "MgO₂, Mg₂Si₂O₄ at 1.5 Å, Mg₂O₂ at 2.9 Å (the cut goes through a plane of Mg₂O₄, and leaves it partly filled, with MgO₂)", "on_the_relaxed_bare_face": "each element's outermost atom lies at a depth of 0.0 Å for O, 0.2 Å for Mg and 1.3 Å for Si", "hse06_gap_eV": 6.78, "r2scan_rvv10_gap_without_spin_orbit_coupling_eV": 5.67, "spin_orbit_coupling_included": false, "bare_ionisation_energy_eV": 7.77, "bare_electron_affinity_eV": 0.99}, "film": {"formula": "BeS", "space_group": "F-43m", "lattice_lengths_A": [4.865, 4.865, 4.865], "face": "(110)", "cells_in_the_ending": 1, "outer_planes_before_relaxing": "BeS, BeS at 1.7 Å", "on_the_relaxed_bare_face": "each element's outermost atom lies at a depth of 0.0 Å for S and 0.5 Å for Be", "note": "The lattice lengths are the unstrained crystal's, and the bare levels the strained film's.", "hse06_gap_eV": 4.08, "r2scan_rvv10_gap_without_spin_orbit_coupling_eV": 3.53, "spin_orbit_coupling_included": false, "bare_ionisation_energy_eV": 7.07, "bare_electron_affinity_eV": 2.99}, "fit": "3 cells of BeS(110) on 1 of Mg₂SiO₄(010), with [001] along [001], in 47.9 Å² and 164 atoms; the film is strained by −2.0% and −2.6% in the plane and +1.4% along its normal", "values": {"valence_offset_eV": 2.16, "conduction_offset_eV": -0.54, "work_of_separation_J_per_m2": 1.51, "shortest_distance_across_A": 1.59, "interface_dipole_eV": 1.46, "alignment": "straddling (type I), with the lower conduction edge in BeS and the higher valence edge in BeS"}, "standard_errors": {}, "definitions": {"valence_offset_eV": "The film's valence edge less the substrate's.", "conduction_offset_eV": "The film's conduction edge less the substrate's.", "work_of_separation_J_per_m2": "The energy to part the interface into two relaxed slabs, with the film still strained.", "shortest_distance_across_A": "The shortest distance between an atom of the substrate and one of the film.", "interface_dipole_eV": "How far joining raises the film's levels against the substrate's, from where a common vacuum level puts them."}, "search": ["the learned potential PET-MAD, with D3's dispersion, relaxed 32 placings, and has a work of separation of 1.53 J/m² for this one", "Mg₂SiO₄ ends, before relaxing and in one cell of its face, in MgO₂, Mg₂Si₂O₄ at 1.5 Å, Mg₂O₂ at 2.9 Å (the cut goes through a plane of Mg₂O₄, and leaves it partly filled, with MgO₂)", "BeS ends, before relaxing and in one cell of its face, in BeS, BeS at 1.7 Å"], "other_endings": [], "bonding": "shortest distance across 1.59 Å (Be–O, the film's atom first); contacts within 1.17 times their covalent radii and 0.7 Å of both atoms' shortest: Be–O 4.2 per nm² at 1.59–1.60 Å, S–Mg 2.1 per nm² at 2.37 Å", "structure": {"cell_A": [[4.739, 0.0, 0.0], [0.0, 10.116, 0.0], [0.0, 0.0, 53.76]], "symbols": "Mg O O Mg Mg Si Si O O O O O O Mg Mg O O Mg Mg Si Si O O O O O O Mg Mg O O Mg Mg Si Si O O O O O O Mg Mg O O Mg Mg Si Si O O O O O O Mg Mg O O Mg Mg Si Si O O O O O O Mg Mg O O Mg Mg Si Si O O O O O O Mg Mg O O Mg Mg Si Si O O O O O O Mg Be S Be S Be S Be S Be S Be S Be S Be S Be S Be S Be S Be S Be S Be S Be S Be S Be S Be S Be S Be S Be S Be S Be S Be S Be S Be S Be S Be S Be S Be S Be S Be S Be S", "substrate_atoms": 98, "positions_from_the_learned_potential_A": [[2.09, 5.65, 7.32], [1.82, 7.7, 7.48], [1.06, 3.77, 7.18], [0.11, 7.46, 8.9], [2.24, 2.26, 8.57], [2.21, 9.01, 8.44], [0.25, 4.17, 8.5], [0.85, 5.67, 8.81], [1.59, 0.41, 8.28], [3.81, 9.07, 8.56], [3.36, 4.26, 8.44], [0.95, 3.33, 9.75], [1.42, 8.57, 9.87], [0.12, 0.09, 9.82], [2.31, 5.0, 10.1], [3.62, 6.71, 10.28], [3.43, 1.7, 10.18], [0.03, 2.77, 11.52], [2.36, 7.91, 11.51], [2.75, 0.95, 11.48], [4.37, 5.99, 11.54], [3.67, 4.49, 11.52], [3.48, 9.59, 11.5], [1.13, 0.96, 11.47], [1.24, 5.96, 11.55], [3.43, 1.65, 12.82], [3.68, 6.71, 12.82], [2.37, 5.06, 13.0], [0.0, 0.0, 13.0], [1.31, 8.46, 13.19], [1.06, 3.4, 13.19], [4.7, 7.32, 14.49], [2.41, 2.26, 14.49], [2.02, 9.16, 14.49], [0.35, 4.11, 14.49], [1.05, 5.61, 14.49], [1.32, 0.55, 14.49], [3.64, 9.19, 14.49], [3.47, 4.13, 14.49], [1.06, 3.4, 15.79], [1.31, 8.46, 15.79], [0.0, 0.0, 15.97], [2.37, 5.06, 15.97], [3.68, 6.71, 16.16], [3.43, 1.65, 16.16], [0.04, 2.8, 17.46], [2.33, 7.85, 17.46], [2.72, 0.95, 17.46], [4.39, 6.01, 17.46], [3.69, 4.51, 17.46], [3.42, 9.57, 17.46], [1.1, 0.93, 17.46], [1.27, 5.98, 17.46], [3.43, 1.65, 18.76], [3.68, 6.71, 18.76], [2.37, 5.06, 18.95], [0.0, 0.0, 18.95], [1.31, 8.46, 19.13], [1.06, 3.4, 19.13], [4.7, 7.32, 20.43], [2.41, 2.26, 20.43], [2.02, 9.16, 20.43], [0.35, 4.11, 20.43], [1.05, 5.61, 20.43], [1.32, 0.55, 20.43], [3.64, 9.19, 20.43], [3.47, 4.13, 20.43], [1.06, 3.4, 21.73], [1.31, 8.46, 21.73], [0.0, 0.0, 21.92], [2.37, 5.06, 21.92], [3.68, 6.71, 22.1], [3.43, 1.65, 22.1], [0.06, 2.77, 23.41], [2.33, 7.91, 23.44], [2.74, 0.95, 23.43], [4.39, 5.99, 23.36], [3.7, 4.48, 23.37], [3.45, 9.59, 23.42], [1.12, 0.95, 23.45], [1.26, 5.97, 23.37], [3.44, 1.68, 24.73], [3.62, 6.68, 24.63], [2.38, 5.0, 24.83], [0.03, 0.08, 25.09], [1.32, 8.57, 25.11], [1.06, 3.36, 25.16], [0.01, 7.43, 26.05], [2.42, 2.3, 26.45], [2.07, 9.11, 26.52], [0.32, 4.22, 26.33], [0.98, 5.71, 26.13], [1.48, 0.51, 26.63], [3.64, 9.01, 26.27], [3.46, 4.19, 26.33], [1.13, 3.83, 27.72], [1.45, 7.95, 27.6], [2.1, 5.72, 27.76], [0.11, 0.85, 46.08], [3.91, 2.53, 46.58], [2.83, 2.54, 44.79], [1.62, 0.85, 44.72], [0.45, 0.85, 42.97], [3.98, 2.54, 43.01], [2.82, 2.54, 41.26], [1.62, 0.85, 41.26], [0.45, 0.85, 39.52], [3.99, 2.54, 39.52], [2.82, 2.54, 37.77], [1.62, 0.85, 37.77], [0.45, 0.85, 36.03], [3.99, 2.54, 36.03], [2.82, 2.54, 34.28], [1.62, 0.85, 34.28], [0.43, 0.85, 32.59], [3.98, 2.55, 32.53], [2.77, 2.53, 30.82], [1.59, 0.84, 30.87], [0.11, 0.84, 29.49], [3.75, 2.44, 29.0], [0.11, 4.22, 46.08], [3.91, 5.91, 46.58], [2.83, 5.91, 44.79], [1.62, 4.22, 44.72], [0.45, 4.22, 42.97], [3.98, 5.91, 43.01], [2.82, 5.91, 41.26], [1.62, 4.22, 41.26], [0.45, 4.22, 39.52], [3.99, 5.91, 39.52], [2.82, 5.91, 37.77], [1.62, 4.22, 37.77], [0.45, 4.22, 36.03], [3.99, 5.91, 36.03], [2.82, 5.91, 34.28], [1.62, 4.22, 34.28], [0.46, 4.23, 32.54], [4.0, 5.91, 32.54], [2.89, 5.93, 30.79], [1.61, 4.23, 30.76], [0.33, 3.98, 29.08], [4.13, 5.97, 29.02], [0.11, 7.59, 46.08], [3.91, 9.28, 46.58], [2.83, 9.28, 44.79], [1.62, 7.59, 44.72], [0.45, 7.59, 42.97], [3.98, 9.28, 43.01], [2.82, 9.28, 41.26], [1.62, 7.6, 41.26], [0.45, 7.59, 39.52], [3.99, 9.28, 39.52], [2.82, 9.28, 37.77], [1.62, 7.6, 37.77], [0.45, 7.59, 36.03], [3.99, 9.28, 36.03], [2.82, 9.28, 34.28], [1.62, 7.6, 34.28], [0.46, 7.59, 32.54], [4.0, 9.27, 32.58], [2.84, 9.26, 30.86], [1.65, 7.59, 30.79], [0.6, 7.91, 28.98], [3.89, 9.3, 29.13]], "relaxed_positions_A": [[2.09, 5.65, 7.32], [1.82, 7.7, 7.48], [1.06, 3.77, 7.18], [0.11, 7.46, 8.9], [2.24, 2.26, 8.57], [2.21, 9.01, 8.44], [0.25, 4.17, 8.5], [0.85, 5.67, 8.81], [1.59, 0.41, 8.28], [3.81, 9.07, 8.56], [3.36, 4.26, 8.44], [0.95, 3.33, 9.75], [1.42, 8.57, 9.87], [0.12, 0.09, 9.82], [2.31, 5.0, 10.1], [3.62, 6.71, 10.28], [3.43, 1.7, 10.18], [0.03, 2.77, 11.52], [2.36, 7.91, 11.51], [2.75, 0.95, 11.48], [4.37, 5.99, 11.54], [3.67, 4.49, 11.52], [3.48, 9.59, 11.5], [1.13, 0.96, 11.47], [1.24, 5.96, 11.55], [3.43, 1.65, 12.82], [3.68, 6.71, 12.82], [2.37, 5.06, 13.0], [0.0, 0.0, 13.0], [1.31, 8.46, 13.19], [1.06, 3.4, 13.19], [4.7, 7.32, 14.49], [2.41, 2.26, 14.49], [2.02, 9.16, 14.49], [0.35, 4.11, 14.49], [1.05, 5.61, 14.49], [1.32, 0.55, 14.49], [3.64, 9.19, 14.49], [3.47, 4.13, 14.49], [1.06, 3.4, 15.79], [1.31, 8.46, 15.79], [0.0, 0.0, 15.97], [2.37, 5.06, 15.97], [3.68, 6.71, 16.16], [3.43, 1.65, 16.16], [0.04, 2.8, 17.46], [2.33, 7.85, 17.46], [2.72, 0.95, 17.46], [4.39, 6.01, 17.46], [3.69, 4.51, 17.46], [3.42, 9.57, 17.46], [1.1, 0.93, 17.46], [1.27, 5.98, 17.46], [3.43, 1.65, 18.76], [3.68, 6.71, 18.76], [2.37, 5.06, 18.95], [0.0, 0.0, 18.95], [1.31, 8.46, 19.13], [1.06, 3.4, 19.13], [4.7, 7.32, 20.43], [2.41, 2.26, 20.43], [2.02, 9.16, 20.43], [0.35, 4.11, 20.43], [1.05, 5.61, 20.43], [1.32, 0.55, 20.43], [3.64, 9.19, 20.43], [3.47, 4.13, 20.43], [1.06, 3.4, 21.73], [1.31, 8.46, 21.73], [0.0, 0.0, 21.92], [2.37, 5.06, 21.92], [3.68, 6.71, 22.1], [3.43, 1.65, 22.1], [0.05, 2.77, 23.4], [2.33, 7.91, 23.45], [2.74, 0.95, 23.43], [4.38, 5.99, 23.37], [3.7, 4.48, 23.38], [3.46, 9.59, 23.42], [1.12, 0.95, 23.45], [1.26, 5.97, 23.38], [3.44, 1.69, 24.73], [3.63, 6.68, 24.65], [2.36, 5.01, 24.81], [0.02, 0.08, 25.09], [1.31, 8.57, 25.1], [1.04, 3.37, 25.16], [0.02, 7.44, 26.08], [2.39, 2.28, 26.43], [2.06, 9.11, 26.52], [0.31, 4.23, 26.34], [1.0, 5.71, 26.17], [1.47, 0.52, 26.63], [3.63, 9.02, 26.28], [3.44, 4.22, 26.37], [1.11, 3.78, 27.72], [1.44, 7.98, 27.6], [2.26, 5.52, 27.7], [0.11, 0.84, 46.13], [3.91, 2.53, 46.63], [2.83, 2.53, 44.84], [1.62, 0.85, 44.76], [0.45, 0.85, 43.02], [3.98, 2.53, 43.06], [2.82, 2.53, 41.31], [1.62, 0.85, 41.31], [0.45, 0.85, 39.56], [3.99, 2.53, 39.56], [2.82, 2.53, 37.82], [1.62, 0.85, 37.82], [0.45, 0.85, 36.08], [3.99, 2.53, 36.08], [2.82, 2.53, 34.33], [1.62, 0.85, 34.33], [0.43, 0.85, 32.63], [3.98, 2.54, 32.58], [2.77, 2.52, 30.86], [1.59, 0.83, 30.91], [0.14, 0.84, 29.49], [3.76, 2.43, 29.04], [0.11, 4.22, 46.13], [3.91, 5.9, 46.63], [2.83, 5.9, 44.84], [1.62, 4.22, 44.76], [0.45, 4.22, 43.02], [3.98, 5.9, 43.06], [2.82, 5.9, 41.31], [1.62, 4.22, 41.31], [0.45, 4.22, 39.56], [3.99, 5.91, 39.56], [2.82, 5.9, 37.82], [1.62, 4.22, 37.82], [0.45, 4.22, 36.08], [3.99, 5.91, 36.08], [2.82, 5.9, 34.33], [1.62, 4.22, 34.33], [0.46, 4.22, 32.58], [4.0, 5.9, 32.58], [2.88, 5.93, 30.82], [1.61, 4.22, 30.8], [0.34, 3.98, 29.1], [4.14, 5.96, 29.06], [0.11, 7.59, 46.13], [3.91, 9.27, 46.63], [2.83, 9.27, 44.84], [1.62, 7.59, 44.76], [0.45, 7.59, 43.02], [3.98, 9.28, 43.06], [2.82, 9.28, 41.31], [1.62, 7.59, 41.31], [0.45, 7.59, 39.56], [3.99, 9.28, 39.56], [2.82, 9.28, 37.82], [1.62, 7.59, 37.82], [0.45, 7.59, 36.08], [3.99, 9.28, 36.08], [2.82, 9.28, 34.33], [1.62, 7.59, 34.33], [0.47, 7.59, 32.57], [4.0, 9.27, 32.63], [2.85, 9.26, 30.89], [1.65, 7.59, 30.82], [0.64, 7.91, 28.98], [3.91, 9.3, 29.16]], "largest_force_eV_per_A": 0.065}, "notes_on_the_results": {"warnings": ["Mg₂SiO₄'s bare levels, and so the dipole, are those of its partly filled plane, and may be far from a real surface's. So may the line-up, where the crystals hardly bond."]}, "run_times": ["structure search with the learned potential PET-MAD and D3 (164 atoms): 249 s on 16 vCPUs (Intel Xeon).", "r²SCAN+rVV10 potentials and edges of a bulk crystal in our DFT code, 2 runs (2 to 28 atoms): 4 to 7 s each on 16 vCPUs (AMD EPYC, Intel Xeon).", "HSE06 band edges of a bulk crystal in our DFT code, 2 runs (2 to 28 atoms): 6 to 14 s each on 16 vCPUs (AMD EPYC, Intel Xeon).", "r²SCAN+rVV10 relaxation of a slab in our DFT code, 3 runs (66 to 164 atoms): 40 to 217 s each on 16 vCPUs (AMD EPYC, Intel Xeon).", "r²SCAN+rVV10 single point of a slab in our DFT code, 3 runs (66 to 164 atoms): 29 to 317 s each on 16 vCPUs (AMD EPYC, Intel Xeon)."]}